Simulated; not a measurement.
{"formula": "Y12Cu5Al", "space_group": "Immm", "property": "orbital make-up of the electronic states", "method": {"name": "r²SCAN, with Löwdin's projections of the states", "program": "our DFT code", "known_error": "In our tests on 61 crystals, our DFT code and VASP agreed within 0.05 eV on a centre and 1 point on a share nine times in ten, but another choice of orbitals often changes a share by 10 to 60% of itself, and typically moves a centre by 0.1 eV, or by 0.3 for an early metal's d and 0.7 for a metal's p."}, "notes": ["Our DFT code projects the states on free atoms' orbitals, made orthogonal by Löwdin's method, and our own script averages over energy, so counts and shares are approximate.", "A shell's centre is the mean energy of the middle 80% of its filled states, over all its element's atoms, and its marks are the means around their 10% and 90% points. Its count includes its share of the bonds, so a formally empty shell has one too.", "Energies are from the Fermi level, and states are counted down to −12 eV, or −17 for Y 4d and Al 3p. A shell may have gaps between its marks, so its centre is a mean and needn't be a level. Weight in a distant band can pull a mark far out, and the centre too.", "Densities of states are of both spins, and are converged to about 5%, except beside narrow peaks and in dips. Those at the Fermi level are averaged over about 0.1 eV, so beside a steep edge they take in its tail.", "The rest of the states lies in shells that aren't named, such as most elements' outer s, or in no orbital, as between the atoms. Most metals' empty p shells aren't projected on, so their neighbours' counts and shares take in part of that weight.", "The d shell of Y is wide enough to take in part of the neighbours' states, so its weight in the filled states and at the Fermi level can be too high."], "values": {"filled_shells": {"Y 4d": {"electrons_per_atom": 2.1, "centre_eV": -1.36, "lower_mark_eV": -3.7, "upper_mark_eV": -0.2}, "Cu 3d": {"electrons_per_atom": 9.7, "centre_eV": -3.39, "lower_mark_eV": -3.9, "upper_mark_eV": -2.8}, "Al 3p": {"electrons_per_atom": 2.7, "centre_eV": -1.5, "lower_mark_eV": -2.9, "upper_mark_eV": -0.4}}, "states_at_the_fermi_level_per_eV_per_atom": 0.78, "mean_states_per_eV_per_atom_in_ranges_from_the_fermi_level": {"−1.5 to 0 eV": 0.82, "−0.3 to 0 eV": 0.97, "0 to 0.3 eV": 0.78, "0 to 1.5 eV": 1.09}, "shares_at_the_fermi_level_percent": {"Y 4d": 74, "Cu 3d": 3, "Al 3p": 3, "the rest": 20}, "states_at_the_fermi_level_per_eV_per_atom_of_its_element": {"Y 4d": 0.86, "Cu 3d": 0.09, "Al 3p": 0.41}}, "structure": {"cell": {"a": 9.465, "b": 9.73, "c": 10.048}, "sites": [["Y", "8l", 0, 0.1891, 0.2293], ["Y", "8m", 0.3025, 0, 0.3245], ["Y", "8n", 0.2832, 0.1796, 0], ["Cu", "2a", 0, 0, 0], ["Cu", "4g", 0, 0.3576, 0], ["Cu", "4j", 0.5, 0, 0.121], ["Al", "2c", 0.5, 0.5, 0]], "relaxed_in": "r²SCAN", "starting_structure": "a guess, made by putting other elements into a known structure and scaling its cell"}, "ground_state": {"method": "r²SCAN", "program": "our DFT code", "energy_above_hull_meV_per_atom": 13, "magnetic_order": "none"}, "notes_on_the_results": {"notes": ["Within 1.5 eV of the Fermi level the density of states, per eV and atom and averaged over about 0.1 eV, is highest (1.52) at +0.90 eV. Within 1.5 eV of the Fermi level it is lowest (0.40) at the lower end of that range."]}, "run_times": {"this_property": ["Our DFT code, r²SCAN single point with density of states (18 atoms, 6×6×6 k-mesh, 10×10×10 k-mesh for the density of states): 65 s on 16 vCPUs (AMD EPYC)."]}}